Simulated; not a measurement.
{"title": "Ordered monolayers of R–COOH (R = octyl) on bare Au(111)", "method": "Plane-wave PAW DFT in VASP 6.6.1, at 0 K with no vibrations. rev-vdW-DF2 relaxed the structures, and r²SCAN+rVV10, optB88-vdW and BEEF-vdW are single points on those. The three vdW-DFs use VASP's recommended PAW datasets at 500 eV, and r²SCAN+rVV10 harder ones at 600 eV. The single points have real-space projectors, a dipole correction and on a metal a finer mesh of k-points than the relaxations. Smearing is Gaussian, of 0.15 eV on a metal and otherwise 0.03, and energies are extrapolated to none. At each density, rigid molecules with extended chains were packed from random starts, the learned potential PET-MAD-S with D3 relaxed and varied the best of those, and DFT relaxed the lowest few. The free molecule is the lowest of up to four conformers, with its chain extended.", "known_errors": "This kind of calculation missed our marks against measured monolayers, each of which was compared at its measured density, or else at the one with the lowest energy per molecule. For 33 layers the change of work function was off by 0.5 to 0.6 eV (69 to 87%, by the functional), mostly too negative, which is about as poor as guessing one value. Only 8 of those were measured from a clean face, and there rev-vdW-DF2 was off by 0.4 eV (56%). The tilts of 22 were off by 23° (109%), mostly too large. The thicknesses of 13 were off by 18%, and the densities of 18 by 19%, both mostly too small. The energies are unchecked. A second, harder search of 55 random layers found a packing over 0.1 eV lower for 3 of them, by up to 0.3 eV (16%). It moved their changes of work function, which depend strongly on the packing, by about 0.14 eV (12%) on average, and by up to 1.6 eV. Finer k-points moved 16 layers' energies by at most 0.02 eV (0.3% on average). The layer is a perfect crystal with at most three molecules in its cell, on a flat face. So small a cell can space the heads unevenly, which overstates a layer's crowding. A real layer has disordered chains, domains and pinholes, and may rebuild the face, as thiolates do on Cu, Ag and Au by binding adatoms. The search started from the stated form of the head, with acidic protons free to move, so another form may be lower. No barrier to forming the layer, or to its falling apart, was calculated. The energies leave out the entropy that a gas loses on binding, and any solvent, so they don't by themselves say which density forms. ", "face": {"name": "bare Au(111)", "made": "The slab was cut from the bulk crystal, with 4 atomic layers. The lowest 2 are held at the bulk's places. It keeps the lattice constants of r²SCAN+rVV10, and was relaxed again in each layer's own cell.", "caveat": "The slab lacks the real face's herringbone reconstruction."}, "molecule": {"formula": "C₉H₁₈O₂", "smiles": "OC(=O)CCCCCCCC", "R": "octyl"}, "equation": "R–COOH → RCOO* + ½ H₂", "notation": "* marks what is on the face, and a negative energy is downhill from the clean face and the gas. A tilt is from the face's normal, and the thickness runs from the clean face's highest atom to each molecule's highest, both other than H, and is averaged over the cell's molecules. The change of work function is that of the vacuum level over the face, against that under the slab.", "layers": [{"molecules_per_nm²": 5.49, "area_per_molecule_Å²": 18.2, "molecules_in_the_cell": 2, "k_points": "6×9", "energy_of_the_equation_per_molecule_eV": {"rev-vdW-DF2": -0.38, "r²SCAN+rVV10": -0.51, "optB88-vdW": -0.75, "BEEF-vdW": 0.24}, "energy_per_area_in_rev-vdW-DF2_eV_per_nm²": -2.1, "change_of_work_function_eV": {"rev-vdW-DF2": -1.03, "r²SCAN+rVV10": -0.87, "optB88-vdW": -0.96, "BEEF-vdW": -0.75}, "work_function_of_the_clean_slab_eV": {"rev-vdW-DF2": 5.47, "r²SCAN+rVV10": 5.28, "optB88-vdW": 5.49, "BEEF-vdW": 5.37}, "tilt_of_each_tail_degrees": [31, 31], "thickness_Å": 11.6, "gauche_bonds_within_the_cell's_tails": 0, "each_molecule's_bonds_to_the_face_Å": ["O–Au 2.23, O–Au 2.26", "O–Au 2.20, O–Au 2.22"], "packings_relaxed_with_the_potential": 80, "DFT's_other_packings_above_it_eV_per_molecule": [0.04, 0.06]}, {"molecules_per_nm²": 4.58, "area_per_molecule_Å²": 21.8, "molecules_in_the_cell": 1, "k_points": "9×9", "energy_of_the_equation_per_molecule_eV": {"rev-vdW-DF2": -0.34, "r²SCAN+rVV10": -0.41, "optB88-vdW": -0.69, "BEEF-vdW": -0.01}, "energy_per_area_in_rev-vdW-DF2_eV_per_nm²": -1.5, "change_of_work_function_eV": {"rev-vdW-DF2": -0.9, "r²SCAN+rVV10": -0.75, "optB88-vdW": -0.84, "BEEF-vdW": -0.62}, "work_function_of_the_clean_slab_eV": {"rev-vdW-DF2": 5.44, "r²SCAN+rVV10": 5.25, "optB88-vdW": 5.46, "BEEF-vdW": 5.34}, "tilt_of_each_tail_degrees": [37], "thickness_Å": 11.1, "gauche_bonds_within_the_cell's_tails": 0, "each_molecule's_bonds_to_the_face_Å": ["O–Au 2.22, O–Au 2.26"], "packings_relaxed_with_the_potential": 61, "DFT's_other_packings_above_it_eV_per_molecule": [0.01, 0.08]}, {"molecules_per_nm²": 3.92, "area_per_molecule_Å²": 25.5, "molecules_in_the_cell": 2, "k_points": "4×9", "energy_of_the_equation_per_molecule_eV": {"rev-vdW-DF2": -0.32, "r²SCAN+rVV10": -0.38, "optB88-vdW": -0.65, "BEEF-vdW": -0.01}, "energy_per_area_in_rev-vdW-DF2_eV_per_nm²": -1.3, "change_of_work_function_eV": {"rev-vdW-DF2": -0.87, "r²SCAN+rVV10": -0.75, "optB88-vdW": -0.84, "BEEF-vdW": -0.63}, "work_function_of_the_clean_slab_eV": {"rev-vdW-DF2": 5.49, "r²SCAN+rVV10": 5.3, "optB88-vdW": 5.51, "BEEF-vdW": 5.39}, "tilt_of_each_tail_degrees": [45, 48], "thickness_Å": 9.9, "gauche_bonds_within_the_cell's_tails": 0, "each_molecule's_bonds_to_the_face_Å": ["O–Au 2.24, O–Au 2.26", "O–Au 2.22, O–Au 2.26"], "packings_relaxed_with_the_potential": 80, "DFT's_other_packings_above_it_eV_per_molecule": [0.01]}], "between_the_densities": {"molecules_per_nm²_with_the_lowest_energy_per_molecule": {"rev-vdW-DF2": 5.49, "r²SCAN+rVV10": 5.49, "optB88-vdW": 5.49, "BEEF-vdW": 4.58}, "one_density_is_within_0.05_eV_of_the_lowest_in_every_method": false, "energy_of_each_added_molecule_eV": {"from 3.92 to 4.58 per nm²": {"rev-vdW-DF2": -0.4, "r²SCAN+rVV10": -0.6, "optB88-vdW": -0.9, "BEEF-vdW": 0.0}, "from 4.58 to 5.49 per nm²": {"rev-vdW-DF2": -0.6, "r²SCAN+rVV10": -1.0, "optB88-vdW": -1.1, "BEEF-vdW": 1.5}}, "note": "An added molecule's energy is a small difference between two layers, which magnifies their errors several times."}, "structure_of_one_layer": {"molecules_per_nm²": 4.58, "cell_Å": [[-0.0, 5.022, 0.0], [-4.349, -2.511, 0.0], [0.0, 0.0, 42.0]], "atoms_Å": ["Au -2.90 1.67 1.00 held", "Au -1.45 0.84 3.37 held", "Au 0.01 0.02 5.77", "Au -2.96 1.70 8.18", "Au -1.45 -0.84 1.00 held", "Au 0.00 3.35 3.37 held", "Au -2.92 0.02 5.73", "Au -1.49 -0.81 8.07", "Au 0.00 1.67 1.00 held", "Au -2.90 -1.67 3.37 held", "Au -1.47 2.50 5.77", "Au -0.05 1.72 8.13", "O 1.37 3.85 10.40", "C 0.88 2.78 10.91", "O 0.23 1.86 10.32", "C 1.16 2.55 12.39", "C 0.18 1.61 13.08", "C 0.61 1.22 14.49", "C -0.37 0.28 15.18", "C 0.09 -0.18 16.56", "C -0.90 -1.13 17.25", "C -0.43 -1.60 18.63", "C -1.43 -2.53 19.30", "H 2.18 2.12 12.42", "H 1.23 3.53 12.89", "H -0.82 2.09 13.11", "H 0.06 0.71 12.46", "H 0.76 2.13 15.11", "H 1.61 0.74 14.44", "H -0.54 -0.61 14.54", "H -1.36 0.78 15.27", "H 1.07 -0.69 16.47", "H 0.27 0.70 17.21", "H -1.88 -0.62 17.35", "H -1.08 -2.01 16.60", "H 0.54 -2.11 18.53", "H -0.25 -0.72 19.27", "H -1.62 -3.43 18.69", "H -2.41 -2.03 19.45", "H -1.08 -2.87 20.29"]}, "run_times": ["rev-vdW-DF2 relaxation of a molecule in VASP, with the learned potential PET-MAD-S choosing the steps, 2 runs (29 atoms): 282 to 550 s each on 32 vCPUs (AMD EPYC, Intel Xeon).", "single points of a molecule in VASP, in rev-vdW-DF2, optB88-vdW, BEEF-vdW (29 atoms): 417 s on 32 vCPUs (AMD EPYC).", "single points of a molecule in VASP, in r²SCAN+rVV10 (29 atoms): 352 s on 32 vCPUs (AMD EPYC).", "rev-vdW-DF2 relaxation of a molecule in VASP, with the learned potential PET-MAD-S choosing the steps (2 atoms): 160 s on 8 vCPUs (AMD EPYC).", "single points of a molecule in VASP, in rev-vdW-DF2, optB88-vdW, BEEF-vdW (2 atoms): 206 s on 8 vCPUs (AMD EPYC).", "single points of a molecule in VASP, in r²SCAN+rVV10 (2 atoms): 183 s on 8 vCPUs (AMD EPYC).", "search over packings with the learned potential PET-MAD-S and D3, 2 runs (76 to 84 atoms): 262 to 284 s each on 32 vCPUs (Intel Xeon).", "rev-vdW-DF2 relaxation in VASP, with the learned potential PET-MAD-S choosing the steps, 6 runs (76 to 84 atoms): 1,035 to 3,774 s each on 32 vCPUs (AMD EPYC).", "rev-vdW-DF2 relaxation in VASP, with the learned potential PET-MAD-S choosing the steps, 10 runs (12 to 40 atoms): 399 to 1,769 s each on 16 vCPUs (AMD EPYC).", "single points in VASP, in rev-vdW-DF2, optB88-vdW, BEEF-vdW, 3 runs (76 to 84 atoms): 1,565 to 2,895 s each on 32 vCPUs (AMD EPYC).", "single points in VASP, in r²SCAN+rVV10, 6 runs (12 to 84 atoms): 1,456 to 5,780 s each on 32 vCPUs (AMD EPYC, Intel Xeon).", "single points in VASP, in rev-vdW-DF2, with spin, 2 runs (76 to 84 atoms): 681 to 874 s each on 32 vCPUs (AMD EPYC).", "single points in VASP, in rev-vdW-DF2, optB88-vdW, BEEF-vdW, 5 runs (12 to 40 atoms): 998 to 2,439 s each on 16 vCPUs (AMD EPYC, Intel Xeon).", "search over packings with the learned potential PET-MAD-S and D3 (40 atoms): 139 s on 16 vCPUs (Intel Xeon).", "single points in VASP, in rev-vdW-DF2, with spin (40 atoms): 597 s on 16 vCPUs (AMD EPYC)."]}